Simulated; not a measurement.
{"formula": "ZrPt7Si2", "space_group": "I4/mmm", "property": "orbital make-up of the electronic states", "method": {"name": "r²SCAN, with Löwdin's projections of the states", "program": "our DFT code", "known_error": "In our tests on 61 crystals, our DFT code and VASP agreed within 0.05 eV on a centre and 1 point on a share nine times in ten, but another choice of orbitals often changes a share by 10 to 60% of itself, and typically moves a centre by 0.1 eV, or by 0.3 for an early metal's d and 0.7 for a metal's p."}, "notes": ["Our DFT code projects the states on free atoms' orbitals, made orthogonal by Löwdin's method, and our own script averages over energy, so counts and shares are approximate.", "A shell's centre is the mean energy of the middle 80% of its filled states, over all its element's atoms, and its marks are the means around their 10% and 90% points. Its count includes its share of the bonds, so a formally empty shell has one too.", "Energies are from the Fermi level, and states are counted down to −12 eV, or −17 for Zr 4d and Si 3p. A shell may have gaps between its marks, so its centre is a mean and needn't be a level. Weight in a distant band can pull a mark far out, and the centre too.", "Densities of states are of both spins, and are converged to about 5%, except beside narrow peaks and in dips. Those at the Fermi level are averaged over about 0.1 eV, so beside a steep edge they take in its tail.", "The rest of the states lies in shells that aren't named, such as most elements' outer s, or in no orbital, as between the atoms. Most metals' empty p shells aren't projected on, so their neighbours' counts and shares take in part of that weight.", "These states are calculated without spin–orbit coupling, which would split Pt 5d."], "structure": {"cell": {"a": 3.991, "c": 19.793}, "sites": [["Zr", "2a", 0, 0, 0], ["Pt", "2b", 0, 0, 0.5], ["Pt", "4d", 0, 0.5, 0.25], ["Pt", "8g", 0, 0.5, 0.1038], ["Si", "4e", 0, 0, 0.3239]], "relaxed_in": "r²SCAN", "starting_structure": "a guess, made by putting other elements into another crystal's structure, and relaxing or resizing it with learned potentials"}, "values": {"filled_shells": {"Zr 4d": {"electrons_per_atom": 2.9, "centre_eV": -3.95, "lower_mark_eV": -6.5, "upper_mark_eV": -1.3}, "Pt 5d": {"electrons_per_atom": 9.0, "centre_eV": -4.07, "lower_mark_eV": -6.5, "upper_mark_eV": -1.9}, "Si 3p": {"electrons_per_atom": 2.8, "centre_eV": -5.56, "lower_mark_eV": -7.8, "upper_mark_eV": -1.7}}, "states_at_the_fermi_level_per_eV_per_atom": 0.21, "mean_states_per_eV_per_atom_in_ranges_from_the_fermi_level": {"−1.5 to 0 eV": 0.38, "−0.3 to 0 eV": 0.23, "0 to 0.3 eV": 0.21, "0 to 1.5 eV": 0.39}, "shares_at_the_fermi_level_percent": {"Pt 5d": 47, "Si 3p": 17, "Zr 4d": 10, "the rest": 26}, "states_at_the_fermi_level_per_eV_per_atom_of_its_element": {"Zr 4d": 0.21, "Pt 5d": 0.14, "Si 3p": 0.18}}, "ground_state": {"method": "r²SCAN", "program": "our DFT code", "energy_above_hull_meV_per_atom": 3, "magnetic_order": "none"}, "notes_on_the_results": {"notes": ["Within 1.5 eV of the Fermi level the density of states, per eV and atom and averaged over about 0.1 eV, is highest (0.64) at +0.85 eV. Within 1.5 eV of the Fermi level it is lowest (0.18) at +0.35 eV."]}, "run_times": {"this_property": ["Our DFT code, r²SCAN single point with density of states (10 atoms, 9×9×9 k-mesh, 17×17×17 k-mesh for the density of states): 30 s on 16 vCPUs (AMD EPYC)."]}}